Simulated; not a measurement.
{"formula": "La4Mg7Sn6", "space_group": "C2/m", "property": "Bader charges", "method": {"name": "r²SCAN, with Bader's analysis of the density", "program": "our DFT code", "known_error": "In our tests on over 100 crystals, our DFT code's and VASP's mean charges of an element differed by 0.01 e in the median, and by about 0.3 e at most, in perchlorates, where our DFT code's match a calculation with all the electrons."}, "notes": ["Sites are numbered by element in the order of the structure's list, and are given only where an element's atoms differ by 0.05 e or more.", "A Bader charge is not an oxidation state: in a salt it's usually smaller, and in an alloy it also counts how the atoms share the space.", "Our own script averages the atoms' charges, and gives any maximum of the density on a bond between two like atoms of a non-metal or metalloid to those atoms.", "Electrons between the atoms, as in an electride, count as an atom's unless the density has a maximum there.", "The values leave out spin–orbit coupling."], "caution": "The crystal's structure or ground state is in some doubt; see the notes after the results.", "structure": {"cell": {"a": 17.7, "b": 4.745, "c": 13.227, "beta": 122.32}, "sites": [["La", "4i", 0.1262, 0, 0.3382], ["La", "4i", 0.234, 0, 0.1152], ["Mg", "2a", 0, 0, 0], ["Mg", "4i", 0.1897, 0, 0.6578], ["Mg", "4i", 0.4356, 0, 0.1015], ["Mg", "4i", 0.4596, 0, 0.3608], ["Sn", "4i", 0.1071, 0, 0.8099], ["Sn", "4i", 0.3502, 0, 0.4719], ["Sn", "4i", 0.3816, 0, 0.8484]], "relaxed_in": "r²SCAN", "starting_structure": "a guess, made by putting other elements into another crystal's structure, and relaxing or resizing it with learned potentials"}, "values": {"mean_charges_e": {"La": 1.36, "Mg": 1.42, "Sn": -2.57}, "charges_of_unlike_sites_e": {"La1": 1.47, "La2": 1.26, "Mg1": 1.37, "Mg2": 1.45, "Mg3": 1.4, "Mg4": 1.44, "Sn1": -2.66, "Sn2": -2.49, "Sn3": -2.55}, "mean_basin_volumes_Å3": {"La": 26.1, "Mg": 8.6, "Sn": 50.8}}, "ground_state": {"method": "r²SCAN", "program": "our DFT code", "energy_above_hull_meV_per_atom": 0, "magnetic_order": "ferromagnetic", "kind_of_order_is_decided_in_this_method": false}, "notes_on_the_results": {"notes": ["The remaining notes are on the crystal's structure and ground state.", "The magnetic order is undecided, since the lowest states are too close to rank with confidence. DFT often gives a metal weak moments that the real one lacks, so this one's may not be real."]}, "run_times": {"this_property": ["Our DFT code, r²SCAN single point with Bader charges (17 atoms, 225 k-points, spin-polarised): 1.7 min on 16 vCPUs (AMD EPYC)."]}}